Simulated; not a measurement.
{"material": "R-3m TlBiS₂(0001) on P4₂/nmc HfO₂(101)", "family": "junctions of semiconductors and insulators", "design": {"substrate": "HfO2 P4_2/nmc", "film": "TlBiS2", "fit": 1}, "method": "One abrupt interface between two stoichiometric slabs in vacuum, at 0 K, with the film strained to the substrate. Indices are on the axes of each space group's standard setting. Each crystal was relaxed beforehand in r²SCAN+rVV10 in VASP. The learned potential PET-MAD ranked its faces and endings, and with D3 chose the arrangement, and but for magnetic metals and some other magnets set the film's thinning and inner displacements and each slab's far face, which DFT holds as they are. r²SCAN+rVV10 in our DFT code (PAW, 480 eV, dipole correction) relaxed up to 6 Å on each side of the interface, and the same atoms of each slab alone, for up to three pairs of endings. The values are those of the pair with the highest work of separation less the cost of its two cuts, which is the potential's less what the bare slabs gain in DFT. Band edges are those of the unstrained bulk crystals in HSE06, plus any spin–orbit shift, lined up by the atoms' potentials in each slab's middle, and followed to the interface along any field there. The spin–orbit shifts of TlBiS₂ are HSE06's own, on that build. They're how far the whole zone's edges move, against the mean potential, when the coupling is turned on. The spin–orbit shifts of HfO₂ are from r²SCAN in VASP.", "check_against_measurements": {"summary": "The valence offsets were compared with published measurements on 103 pairs, whatever face was measured, and the conduction offsets on 40, many of them derived from measured gaps. They were 0.91 and 0.93 eV off (root mean square). Half of the valence offsets were within 0.38 eV, but 19 missed by over 1 eV, and the worst by 3.9 eV. Sorted afterwards, those with a face that is said to be made neutral by a partly filled plane, or with a warning of a field, did no better than predicting no change, and those with a gap of over 6 eV were about 1.2 eV off. The work and the dipole are unchecked. About a fifth of the library was added after this comparison: most of its magnets, ordered alloys and semimetals, every crystal of over 24 atoms, and those with Pr, Nd or a noble gas.", "properties": {"valence offset": {"bar": "missed, with a mean error in a change of 0.92 eV, against a bar of 0.35 and 1.76 for predicting no change", "least_change_taken_as_resolved": "0.95 eV"}, "conduction offset": {"bar": "missed, with a mean error in a change of 0.70 eV, against a bar of 0.35 and 1.42 for predicting no change", "least_change_taken_as_resolved": "0.95 eV"}}}, "known_limit": "Our DFT code often warns that a k-mesh, which is shifted off Γ, lacks the crystal's symmetry. For 107 bulk crystals with that warning, the HSE06 gaps were within 0.1 eV of VASP's. Its effect on the slabs is untested.", "warnings": ["Nothing tests how far the two crystals would react in time, or whether this interface could be grown. Other faces, endings or oxygen contents can give very different values."], "caution": "Some of these results are doubtful; see the notes after them.", "substrate": {"formula": "HfO2", "space_group": "P4_2/nmc", "lattice_lengths_A": [3.564, 3.564, 5.152], "face": "(101)", "cells_in_the_ending": 1, "outer_planes_before_relaxing": "O₂, Hf₂ at 0.9 Å, O₂ at 1.6 Å, O₂ at 3.1 Å", "on_the_relaxed_bare_face": "each element's outermost atom lies at a depth of 0.0 Å for O and 0.8 Å for Hf", "hse06_gap_eV": 6.3, "r2scan_rvv10_gap_without_spin_orbit_coupling_eV": 5.16, "spin_orbit_coupling_included": true, "bare_ionisation_energy_eV": 8.32, "bare_electron_affinity_eV": 2.02}, "film": {"formula": "TlBiS2", "space_group": "R-3m", "lattice_lengths_A": [4.101, 4.101, 22.053], "face": "(0001)", "cells_in_the_ending": 2, "outer_planes_before_relaxing": "Tl, S₂ at 2.1 Å", "on_the_relaxed_bare_face": "each element's outermost atom lies at a depth of 0.0 Å for Tl, 1.8 Å for S and 3.3 Å for Bi", "note": "The lattice lengths are the unstrained crystal's, and the bare levels the strained film's.", "hse06_gap_eV": 0.23, "r2scan_rvv10_gap_without_spin_orbit_coupling_eV": 0.58, "spin_orbit_coupling_included": true, "bare_ionisation_energy_eV": 4.3, "bare_electron_affinity_eV": 4.07}, "fit": "6 cells of TlBiS₂(0001) on 4 of HfO₂(101), with [1-100] along [1-1-1], in 89.3 Å² and 240 atoms; the film is strained by +1.9% and +0.4% in the plane and −1.2% along its normal", "values": {"valence_offset_eV": 3.61, "conduction_offset_eV": -2.46, "work_of_separation_J_per_m2": 0.26, "shortest_distance_across_A": 2.71, "interface_dipole_eV": -0.41, "alignment": "straddling (type I), with the lower conduction edge in TlBiS₂ and the higher valence edge in TlBiS₂"}, "standard_errors": {}, "definitions": {"valence_offset_eV": "The film's valence edge less the substrate's.", "conduction_offset_eV": "The film's conduction edge less the substrate's.", "work_of_separation_J_per_m2": "The energy to part the interface into two relaxed slabs, with the film still strained.", "shortest_distance_across_A": "The shortest distance between an atom of the substrate and one of the film.", "interface_dipole_eV": "How far joining raises the film's levels against the substrate's, from where a common vacuum level puts them."}, "search": ["the learned potential PET-MAD, with D3's dispersion, relaxed 32 placings, and has a work of separation of 0.34 J/m² for this one", "HfO₂ ends, before relaxing and in one cell of its face, in O₂, Hf₂ at 0.9 Å, O₂ at 1.6 Å, O₂ at 3.1 Å", "TlBiS₂(0001) is made neutral by a partly filled outer plane, and ends, before relaxing and in 2 cells of its face, in Tl, S₂ at 2.1 Å"], "other_endings": [], "bonding": "shortest distance across 2.71 Å (Tl–O, the film's atom first); contacts within 1.17 times their covalent radii and 0.7 Å of both atoms' shortest: Tl–Hf 3.4 per nm² at 3.19–3.41 Å", "structure": {"cell_A": [[3.564, 6.265, 0.0], [-10.693, 6.265, 0.0], [0.0, 0.0, 56.0]], "symbols": "O O Hf Hf O O O O Hf Hf O O O O Hf Hf O O O O Hf Hf O O O O Hf Hf O O O O Hf Hf O O O O Hf Hf O O O O Hf Hf O O O O Hf Hf O O O O Hf Hf O O O O Hf Hf O O O O Hf Hf O O O O Hf Hf O O O O Hf Hf O O O O Hf Hf O O O O Hf Hf O O O O Hf Hf O O O O Hf Hf O O O O Hf Hf O O O O Hf Hf O O O O Hf Hf O O O O Hf Hf O O O O Hf Hf O O O O Hf Hf O O O O Hf Hf O O O O Hf Hf O O O O Hf Hf O O O O Hf Hf O O Tl S S Bi Bi S S Tl Tl S S Bi Bi S S Tl Tl S S Bi Bi S S Tl Tl S S Bi Bi S S Tl Tl S S Bi Bi S S Tl Tl S S Bi Bi S S Tl Tl S S Bi Bi S S Tl Tl S S Bi Bi S S Tl Tl S S Bi Bi S S Tl", "substrate_atoms": 168, "positions_from_the_learned_potential_A": [[-8.93, 5.68, 6.56], [-7.13, 8.5, 6.77], [-7.12, 10.79, 7.49], [-5.35, 7.57, 7.4], [-5.34, 9.91, 8.08], [-7.13, 6.38, 8.32], [-5.35, 7.77, 9.46], [-7.13, 10.53, 9.73], [-7.13, 6.54, 10.37], [-5.35, 9.65, 10.32], [-8.91, 5.68, 10.95], [-7.13, 8.41, 11.22], [-5.35, 9.83, 12.41], [-7.13, 6.29, 12.69], [-7.13, 8.57, 13.28], [-8.91, 5.43, 13.28], [-5.35, 7.71, 13.87], [-7.13, 10.43, 14.16], [-8.91, 5.59, 15.34], [-7.13, 8.31, 15.62], [-7.13, 10.59, 16.21], [-5.35, 7.46, 16.21], [-5.35, 9.74, 16.8], [-7.13, 12.46, 17.09], [-5.35, 7.62, 18.27], [-7.13, 10.34, 18.55], [-7.13, 6.36, 19.14], [-5.35, 9.49, 19.14], [-8.91, 5.5, 19.74], [-7.13, 8.22, 20.02], [-5.32, 9.63, 21.21], [-7.16, 12.44, 21.53], [-7.21, 8.38, 22.1], [-5.38, 11.49, 22.03], [-5.41, 7.61, 22.79], [-7.13, 10.24, 22.93], [-8.88, 5.31, 24.07], [-7.21, 8.24, 24.53], [-7.11, 10.42, 25.06], [-5.37, 7.35, 24.92], [-5.25, 9.43, 25.66], [-6.48, 12.0, 26.23], [-5.36, 5.68, 6.56], [-3.56, 8.5, 6.77], [-7.12, 4.52, 7.49], [-1.79, 7.57, 7.4], [-5.34, 3.64, 8.08], [-3.57, 6.38, 8.32], [-1.79, 7.77, 9.46], [-7.13, 4.26, 9.73], [-3.56, 6.54, 10.37], [-5.35, 3.38, 10.32], [-5.35, 5.68, 10.95], [-3.56, 8.41, 11.22], [-5.35, 3.57, 12.41], [-3.56, 6.29, 12.69], [-3.56, 8.57, 13.28], [-5.35, 5.43, 13.28], [-1.78, 7.71, 13.87], [-3.56, 10.43, 14.16], [-5.35, 5.59, 15.34], [-3.56, 8.31, 15.62], [-7.13, 4.33, 16.21], [-1.78, 7.46, 16.21], [-5.35, 3.47, 16.8], [-7.13, 6.2, 17.09], [-1.78, 7.62, 18.27], [-3.56, 10.34, 18.55], [-3.56, 6.36, 19.14], [-5.35, 3.22, 19.14], [-5.35, 5.5, 19.74], [-3.56, 8.22, 20.02], [-5.34, 3.35, 21.21], [-7.16, 6.15, 21.51], [-3.6, 8.4, 22.08], [-5.38, 5.22, 22.04], [-1.8, 7.46, 22.65], [-3.51, 10.28, 22.92], [-5.29, 5.43, 24.08], [-3.5, 8.18, 24.33], [-7.09, 4.18, 24.98], [-1.84, 7.11, 24.9], [-5.37, 3.47, 25.79], [-7.07, 6.08, 25.84], [1.77, 5.68, 6.56], [0.0, 2.24, 6.77], [0.01, 4.52, 7.49], [-8.92, 7.57, 7.4], [1.79, 3.64, 8.08], [-0.01, 0.11, 8.32], [-8.91, 7.77, 9.46], [0.0, 4.26, 9.73], [0.0, 0.28, 10.37], [1.78, 3.38, 10.32], [1.78, 5.68, 10.95], [0.0, 2.15, 11.22], [1.78, 3.57, 12.41], [0.0, 0.02, 12.69], [0.0, 2.3, 13.28], [1.78, 5.43, 13.28], [-8.91, 7.71, 13.87], [0.0, 4.17, 14.16], [1.78, 5.59, 15.34], [0.0, 2.05, 15.62], [0.0, 4.33, 16.21], [-8.91, 7.46, 16.21], [1.78, 3.47, 16.8], [0.0, 6.2, 17.09], [-8.91, 7.62, 18.27], [0.0, 4.08, 18.55], [0.0, 0.09, 19.14], [1.78, 3.22, 19.14], [1.78, 5.5, 19.74], [0.0, 1.96, 20.02], [1.76, 3.35, 21.22], [0.04, 6.08, 21.6], [0.01, 2.13, 22.04], [1.82, 5.2, 22.19], [-8.97, 7.54, 22.82], [0.25, 3.89, 23.17], [2.12, 5.58, 24.21], [0.01, 1.81, 24.92], [0.0, 4.08, 25.16], [-8.89, 7.05, 25.06], [1.81, 3.58, 25.9], [-0.01, 6.14, 25.78], [-1.8, 5.68, 6.56], [-3.56, 2.24, 6.77], [-3.55, 4.52, 7.49], [-1.79, 1.3, 7.4], [-1.78, 3.64, 8.08], [-0.01, 6.38, 8.32], [-1.79, 1.51, 9.46], [-3.56, 4.26, 9.73], [0.0, 6.54, 10.37], [-1.78, 3.38, 10.32], [-1.78, 5.68, 10.95], [-3.56, 2.15, 11.22], [-1.78, 3.57, 12.41], [0.0, 6.29, 12.69], [-3.56, 2.3, 13.28], [-1.78, 5.43, 13.28], [-1.78, 1.45, 13.87], [-3.56, 4.17, 14.16], [-1.78, 5.59, 15.34], [0.0, 8.31, 15.62], [-3.56, 4.33, 16.21], [-1.78, 1.2, 16.21], [-1.78, 3.47, 16.8], [-3.56, 6.2, 17.09], [-1.78, 1.36, 18.27], [-3.56, 4.08, 18.55], [0.0, 6.36, 19.14], [-1.78, 3.22, 19.14], [-1.78, 5.5, 19.74], [0.0, 8.22, 20.02], [-1.67, 3.4, 21.22], [-3.62, 6.16, 21.48], [-3.61, 2.14, 22.09], [-1.85, 5.28, 22.02], [-1.78, 1.44, 22.86], [-3.55, 4.04, 22.88], [-1.76, 5.31, 24.07], [-0.17, 8.29, 24.37], [-3.63, 4.25, 24.97], [-1.98, 1.16, 24.96], [-1.9, 3.28, 25.72], [-3.5, 6.13, 25.84], [-4.96, 10.5, 49.44], [-6.06, 8.57, 47.55], [-6.14, 4.21, 47.6], [-7.28, 6.37, 46.02], [-3.71, 8.47, 46.04], [-4.84, 10.66, 44.46], [-4.93, 6.31, 44.5], [-6.06, 4.31, 42.39], [-6.06, 8.49, 42.39], [-3.69, 8.48, 40.3], [-7.26, 6.4, 40.3], [-4.87, 6.4, 38.75], [-4.87, 10.57, 38.75], [-6.05, 4.31, 37.2], [-6.05, 8.49, 37.2], [-7.25, 6.4, 35.12], [-3.68, 8.49, 35.12], [-4.88, 10.54, 33.14], [-4.88, 6.51, 33.1], [-6.03, 8.47, 31.56], [-6.04, 4.31, 31.53], [-7.21, 6.41, 30.1], [-3.58, 8.52, 30.02], [-4.8, 10.8, 28.18], [-1.39, 8.41, 49.44], [-2.5, 6.48, 47.55], [-2.58, 2.12, 47.6], [-3.72, 4.28, 46.02], [-0.15, 6.38, 46.04], [-1.28, 8.58, 44.46], [-1.37, 4.22, 44.5], [-2.5, 2.22, 42.39], [-2.5, 6.4, 42.39], [-0.13, 6.4, 40.3], [-3.69, 4.31, 40.3], [-1.31, 4.31, 38.75], [-1.31, 8.48, 38.75], [-2.49, 2.22, 37.2], [-2.49, 6.4, 37.2], [-3.68, 4.31, 35.12], [-0.12, 6.4, 35.12], [-1.33, 8.42, 33.14], [-1.27, 4.34, 33.13], [-2.45, 6.42, 31.54], [-2.45, 2.25, 31.54], [-3.68, 4.21, 30.02], [-0.06, 6.4, 30.08], [-1.22, 8.43, 28.22], [2.17, 6.32, 49.44], [1.07, 4.39, 47.55], [-9.71, 6.3, 47.6], [-0.15, 2.2, 46.02], [-7.28, 10.56, 46.04], [2.28, 6.49, 44.46], [-8.49, 8.4, 44.5], [-9.62, 6.4, 42.39], [1.07, 4.31, 42.39], [-7.26, 10.57, 40.3], [-0.13, 2.22, 40.3], [-8.44, 8.48, 38.75], [2.26, 6.4, 38.75], [-9.62, 6.4, 37.2], [1.08, 4.31, 37.2], [-0.12, 2.22, 35.12], [-7.25, 10.57, 35.12], [2.25, 6.35, 33.17], [-8.35, 8.54, 33.12], [1.1, 4.34, 31.54], [-9.6, 6.44, 31.56], [-0.1, 2.19, 30.05], [-7.24, 10.77, 29.94], [2.39, 6.47, 28.06]], "relaxed_positions_A": [[-8.93, 5.68, 6.56], [-7.13, 8.5, 6.77], [-7.12, 10.79, 7.49], [-5.35, 7.57, 7.4], [-5.34, 9.91, 8.08], [-7.13, 6.38, 8.32], [-5.35, 7.77, 9.46], [-7.13, 10.53, 9.73], [-7.13, 6.54, 10.37], [-5.35, 9.65, 10.32], [-8.91, 5.68, 10.95], [-7.13, 8.41, 11.22], [-5.35, 9.83, 12.41], [-7.13, 6.29, 12.69], [-7.13, 8.57, 13.28], [-8.91, 5.43, 13.28], [-5.35, 7.71, 13.87], [-7.13, 10.43, 14.16], [-8.91, 5.59, 15.34], [-7.13, 8.31, 15.62], [-7.13, 10.59, 16.21], [-5.35, 7.46, 16.21], [-5.35, 9.74, 16.8], [-7.13, 12.46, 17.09], [-5.35, 7.62, 18.27], [-7.13, 10.34, 18.55], [-7.13, 6.36, 19.14], [-5.35, 9.49, 19.14], [-8.91, 5.5, 19.74], [-7.13, 8.22, 20.02], [-5.33, 9.64, 21.2], [-7.15, 12.42, 21.51], [-7.19, 8.38, 22.12], [-5.38, 11.49, 22.03], [-5.38, 7.56, 22.73], [-7.11, 10.26, 22.93], [-8.85, 5.37, 24.05], [-7.16, 8.18, 24.4], [-7.09, 10.41, 25.03], [-5.34, 7.33, 24.89], [-5.23, 9.4, 25.53], [-6.51, 12.01, 26.16], [-5.36, 5.68, 6.56], [-3.56, 8.5, 6.77], [-7.12, 4.52, 7.49], [-1.79, 7.57, 7.4], [-5.34, 3.64, 8.08], [-3.57, 6.38, 8.32], [-1.79, 7.77, 9.46], [-7.13, 4.26, 9.73], [-3.56, 6.54, 10.37], [-5.35, 3.38, 10.32], [-5.35, 5.68, 10.95], [-3.56, 8.41, 11.22], [-5.35, 3.57, 12.41], [-3.56, 6.29, 12.69], [-3.56, 8.57, 13.28], [-5.35, 5.43, 13.28], [-1.78, 7.71, 13.87], [-3.56, 10.43, 14.16], [-5.35, 5.59, 15.34], [-3.56, 8.31, 15.62], [-7.13, 4.33, 16.21], [-1.78, 7.46, 16.21], [-5.35, 3.47, 16.8], [-7.13, 6.2, 17.09], [-1.78, 7.62, 18.27], [-3.56, 10.34, 18.55], [-3.56, 6.36, 19.14], [-5.35, 3.22, 19.14], [-5.35, 5.5, 19.74], [-3.56, 8.22, 20.02], [-5.33, 3.4, 21.19], [-7.16, 6.14, 21.51], [-3.56, 8.37, 22.09], [-5.38, 5.24, 22.04], [-1.78, 7.43, 22.33], [-3.51, 10.25, 22.94], [-5.29, 5.41, 24.09], [-3.42, 8.0, 24.27], [-7.08, 4.25, 24.98], [-1.88, 7.12, 25.28], [-5.39, 3.39, 25.73], [-7.05, 6.11, 25.83], [1.77, 5.68, 6.56], [0.0, 2.24, 6.77], [0.01, 4.52, 7.49], [-8.92, 7.57, 7.4], [1.79, 3.64, 8.08], [-0.01, 0.11, 8.32], [-8.91, 7.77, 9.46], [0.0, 4.26, 9.73], [0.0, 0.28, 10.37], [1.78, 3.38, 10.32], [1.78, 5.68, 10.95], [0.0, 2.15, 11.22], [1.78, 3.57, 12.41], [0.0, 0.02, 12.69], [0.0, 2.3, 13.28], [1.78, 5.43, 13.28], [-8.91, 7.71, 13.87], [0.0, 4.17, 14.16], [1.78, 5.59, 15.34], [0.0, 2.05, 15.62], [0.0, 4.33, 16.21], [-8.91, 7.46, 16.21], [1.78, 3.47, 16.8], [0.0, 6.2, 17.09], [-8.91, 7.62, 18.27], [0.0, 4.08, 18.55], [0.0, 0.09, 19.14], [1.78, 3.22, 19.14], [1.78, 5.5, 19.74], [0.0, 1.96, 20.02], [1.76, 3.37, 21.23], [0.06, 6.02, 21.53], [-0.03, 2.13, 22.07], [1.81, 5.22, 22.17], [-8.98, 7.56, 22.78], [0.11, 3.93, 23.13], [2.04, 5.49, 24.23], [-0.06, 1.76, 24.75], [-0.01, 4.04, 25.13], [-8.91, 7.14, 25.04], [1.81, 3.32, 25.75], [0.0, 6.02, 25.84], [-1.8, 5.68, 6.56], [-3.56, 2.24, 6.77], [-3.55, 4.52, 7.49], [-1.79, 1.3, 7.4], [-1.78, 3.64, 8.08], [-0.01, 6.38, 8.32], [-1.79, 1.51, 9.46], [-3.56, 4.26, 9.73], [0.0, 6.54, 10.37], [-1.78, 3.38, 10.32], [-1.78, 5.68, 10.95], [-3.56, 2.15, 11.22], [-1.78, 3.57, 12.41], [0.0, 6.29, 12.69], [-3.56, 2.3, 13.28], [-1.78, 5.43, 13.28], [-1.78, 1.45, 13.87], [-3.56, 4.17, 14.16], [-1.78, 5.59, 15.34], [0.0, 8.31, 15.62], [-3.56, 4.33, 16.21], [-1.78, 1.2, 16.21], [-1.78, 3.47, 16.8], [-3.56, 6.2, 17.09], [-1.78, 1.36, 18.27], [-3.56, 4.08, 18.55], [0.0, 6.36, 19.14], [-1.78, 3.22, 19.14], [-1.78, 5.5, 19.74], [0.0, 8.22, 20.02], [-1.7, 3.39, 21.22], [-3.62, 6.08, 21.46], [-3.61, 2.13, 22.09], [-1.82, 5.3, 22.08], [-1.81, 1.34, 22.81], [-3.53, 3.99, 22.94], [-1.84, 5.45, 24.13], [-0.24, 8.12, 24.34], [-3.64, 4.25, 25.0], [-2.04, 1.09, 24.95], [-1.92, 3.24, 25.63], [-3.58, 6.09, 25.98], [-4.95, 10.42, 49.37], [-6.06, 8.49, 47.47], [-6.14, 4.13, 47.53], [-7.28, 6.29, 45.95], [-3.71, 8.39, 45.96], [-4.84, 10.59, 44.39], [-4.93, 6.23, 44.43], [-6.06, 4.23, 42.31], [-6.06, 8.41, 42.31], [-3.69, 8.41, 40.23], [-7.25, 6.32, 40.23], [-4.87, 6.32, 38.68], [-4.87, 10.49, 38.68], [-6.05, 4.23, 37.13], [-6.05, 8.41, 37.13], [-7.24, 6.32, 35.05], [-3.68, 8.41, 35.05], [-4.84, 10.46, 32.95], [-4.86, 6.41, 32.92], [-6.02, 8.38, 31.45], [-6.04, 4.24, 31.36], [-7.19, 6.33, 29.93], [-3.59, 8.42, 29.86], [-4.79, 10.7, 28.14], [-1.39, 8.33, 49.37], [-2.49, 6.4, 47.47], [-2.57, 2.04, 47.53], [-3.71, 4.2, 45.95], [-0.15, 6.3, 45.96], [-1.28, 8.5, 44.39], [-1.36, 4.14, 44.43], [-2.49, 2.14, 42.31], [-2.49, 6.32, 42.31], [-0.12, 6.32, 40.23], [-3.69, 4.23, 40.23], [-1.3, 4.23, 38.68], [-1.3, 8.4, 38.68], [-2.48, 2.14, 37.13], [-2.48, 6.32, 37.13], [-3.68, 4.23, 35.05], [-0.12, 6.32, 35.05], [-1.33, 8.32, 32.95], [-1.29, 4.27, 32.96], [-2.42, 6.36, 31.44], [-2.42, 2.18, 31.37], [-3.7, 4.01, 29.75], [-0.05, 6.29, 29.93], [-1.27, 8.26, 28.19], [2.17, 6.24, 49.37], [1.07, 4.31, 47.47], [-9.7, 6.22, 47.53], [-0.15, 2.12, 45.95], [-7.27, 10.48, 45.96], [2.29, 6.41, 44.39], [-8.49, 8.32, 44.43], [-9.62, 6.32, 42.31], [1.07, 4.23, 42.31], [-7.25, 10.49, 40.23], [-0.12, 2.14, 40.23], [-8.43, 8.4, 38.68], [2.26, 6.32, 38.68], [-9.61, 6.32, 37.13], [1.08, 4.23, 37.13], [-0.12, 2.14, 35.05], [-7.24, 10.49, 35.05], [2.29, 6.28, 33.01], [-8.34, 8.45, 32.97], [1.15, 4.29, 31.44], [-9.59, 6.37, 31.41], [-0.07, 2.14, 29.89], [-7.28, 10.71, 29.75], [2.37, 6.52, 28.02]], "largest_force_eV_per_A": 0.055}, "notes_on_the_results": {"warnings": ["TlBiS₂'s bare levels, and so the dipole, are those of its partly filled plane, and may be far from a real surface's. So may the line-up, where the crystals hardly bond.", "Spin–orbit coupling may close or invert TlBiS₂'s gap, so its edges may be out by a few tenths of an eV.", "The comparison with measurements had no search of the whole zone, and took every spin–orbit shift from r²SCAN, so it doesn't test how the edges of TlBiS₂ are found here."]}, "run_times": ["structure search with the learned potential PET-MAD and D3 (240 atoms): 928 s on 16 vCPUs (AMD EPYC).", "r²SCAN+rVV10 potentials and edges of a bulk crystal in our DFT code, 2 runs (4 to 6 atoms): 4 to 7 s each on 16 vCPUs (AMD EPYC, Intel Xeon).", "HSE06 band edges of a bulk crystal in our DFT code, 2 runs (4 to 6 atoms): 7 to 9 s each on 16 vCPUs (AMD EPYC, Intel Xeon).", "r²SCAN+rVV10 relaxation of a slab in our DFT code, 3 runs (72 to 240 atoms): 83 to 2,556 s each on 16 vCPUs (AMD EPYC, Intel Xeon).", "r²SCAN+rVV10 single point of a slab in our DFT code, 3 runs (72 to 240 atoms): 50 to 523 s each on 16 vCPUs (AMD EPYC).", "HSE06 band edges of HfO₂, at listed points and over the zone, in our DFT code (6 atoms): 7 s on 16 vCPUs (AMD EPYC).", "HSE06 band edges of TlBiS₂, at listed points and over the zone, in our DFT code (4 atoms): 13 s on 16 vCPUs (AMD EPYC).", "HSE06 band edges of TlBiS₂ over the zone, without and with spin–orbit coupling, each started from r²SCAN, in our DFT code (4 atoms): 46 s on 16 vCPUs (Intel Xeon)."]}